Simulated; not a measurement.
{"material": "P6₃/mmc Er(0001) on R-3 ZnSnF₆(01-12)", "family": "metals on semiconductors and insulators", "design": {"substrate": "ZnSnF6", "film": "Er", "fit": 1}, "method": "One abrupt interface between two stoichiometric slabs in vacuum, at 0 K, with the film strained to the substrate. The bulk runs that line the slabs up are on that build too, but HSE06's edges are from an earlier one, and keep the places that they have there against the middle of r²SCAN+rVV10's gap. Indices are on the axes of each space group's standard setting. Each crystal was relaxed beforehand in r²SCAN+rVV10 in VASP. The learned potential PET-MAD ranked its faces and endings, and with D3 chose the arrangement, and but for magnetic metals and some other magnets set the film's thinning and inner displacements and each slab's far face, which DFT holds as they are. On earlier builds of our DFT code (PAW, 480 eV, dipole correction), r²SCAN+rVV10 first relaxed up to 6 Å on each side of the interface, and the same atoms of each slab alone, for up to three pairs of endings. The values are those of the pair with the highest work of separation less the cost of its two cuts, which is the potential's. Band edges are those of the unstrained bulk crystals in HSE06, plus any spin–orbit shift, lined up by the atoms' potentials in each slab's middle, and followed to the interface along any field there. The spin–orbit shifts of ZnSnF₆ are from r²SCAN in VASP.", "check_against_measurements": {"summary": "The barriers were compared with published measurements on 249 pairs, whatever face was measured and with a pair's two barriers related by its measured gap, and were 0.45 eV off for electrons and 0.53 for holes (root mean square), with the largest misses on wide gaps. Their differences between two substrates under one metal beat predicting none, though for electrons only narrowly without the gaps of over 5 eV, but those between two metals on one substrate didn't: they were 0.44 eV off against 0.38, though 70% of those measured at 0.2 eV or more had the right sign. The works were compared with those of 62 pairs, mostly from liquid drops on ceramics or glass and then raised by 28% (the median by which the solid metals' calculated surface energies exceed their liquids' measured surface tensions), and were 0.76 J/m² too high on average, most of all on nitrides, SiC and diamond, and their differences were worse than predicting none (1.04 against 0.54 J/m²). The dipole is unchecked. Where two metals' barriers were calculated to differ by 0.65 eV or more, the measured difference was typically a third of that, so a ranking of metals is the calculation's, and may not hold in real contacts. The 25 electron barriers that were calculated at 0.6 eV or less, with 1.5 eV or more for holes, were 0.5 eV too low on average. About a fifth of the library was added after this comparison: most of its magnets, ordered alloys and semimetals, every crystal of over 24 atoms, and those with Pr, Nd or a noble gas. Eleven electron barriers with those metals, seven of them Cr's, were then 0.77 eV off, or 0.43 without Cr on BN, which was 2.2 eV too low. Three more were stopped unfinished.", "properties": {"electron barrier": {"bar": "missed, with an error in a change of substrate of 0.63 eV, against a bar of 0.40 and 1.31 for predicting no change", "least_change_taken_as_resolved": "0.65 eV"}, "hole barrier": {"bar": "missed, with an error in a change of substrate of 0.80 eV, against a bar of 0.40 and 1.71 for predicting no change", "least_change_taken_as_resolved": "0.8 eV"}}, "failed": {"a barrier's change between two metals on one substrate": "an error of 0.44 eV, against a bar of 0.40 and 0.38 for predicting no change", "work of separation": "an error in a change of 1.04 J/m², against a bar of 0.45 and 0.54 for predicting no change"}}, "known_limit": "Against measurements of liquid metals on crystals with a gap, this method's works of separation did worse than predicting no change. They are those of ideal, clean faces, and can be many times the measured ones, above all on diamond, SiC and nitrides. Our DFT code often warns that a k-mesh, which is shifted off Γ, lacks the crystal's symmetry. For 107 bulk crystals with that warning, the HSE06 gaps were within 0.1 eV of VASP's. Its effect on the slabs is untested.", "warnings": ["Nothing tests how far the two crystals would react in time, or whether this interface could be grown. Other faces, endings or oxygen contents can give very different values."], "caution": "Some of these results are doubtful; see the notes after them.", "substrate": {"formula": "ZnSnF6", "space_group": "R-3", "lattice_lengths_A": [5.0, 5.0, 13.991], "face": "(01-12)", "cells_in_the_ending": 1, "outer_planes_before_relaxing": "F, F₂ at 1.3 Å, ZnSn at 1.8 Å, F₂ at 2.4 Å (the cut goes through a plane of F₂, and leaves it partly filled, with F)", "on_the_relaxed_bare_face": "each element's outermost atom lies at a depth of 0.0 Å for F, 1.7 Å for Sn and 2.0 Å for Zn", "hse06_gap_eV": 6.33, "r2scan_rvv10_gap_without_spin_orbit_coupling_eV": 4.59, "spin_orbit_coupling_included": true, "bare_ionisation_energy_eV": 11.92, "bare_electron_affinity_eV": 5.6}, "film": {"formula": "Er", "space_group": "P6_3/mmc", "lattice_lengths_A": [3.568, 3.568, 5.516], "face": "(0001)", "cells_in_the_ending": 1, "outer_planes_before_relaxing": "Er, Er at 2.8 Å", "note": "The lattice lengths are the unstrained crystal's, and the bare levels the strained film's.", "bare_work_function_eV": 3.38}, "fit": "10 cells of Er(0001) on 4 of ZnSnF₆(01-12), with [1-210] along [20-2-1], in 109.7 Å² and 210 atoms; the film is strained by +4.3% and −4.6% in the plane and +0.3% along its normal", "values": {"electron_barrier_eV": 0.25, "hole_barrier_eV": 6.08, "work_of_separation_J_per_m2": 5.56, "shortest_distance_across_A": 2.1, "interface_dipole_eV": -2.46}, "standard_errors": {"electron_barrier_eV": 0.2, "hole_barrier_eV": 0.2, "interface_dipole_eV": 0.2}, "definitions": {"electron_barrier_eV": "The substrate's conduction edge less the Fermi level.", "hole_barrier_eV": "The Fermi level less the substrate's valence edge.", "work_of_separation_J_per_m2": "The energy to part the interface into two relaxed slabs, with the film still strained.", "shortest_distance_across_A": "The shortest distance between an atom of the substrate and one of the film.", "interface_dipole_eV": "How far joining raises the film's levels against the substrate's, from where a common vacuum level puts them.", "standard_errors": "Rough allowances for tied endings, a field in a slab, charge in r²SCAN's bands or a semimetal's gap on the k-mesh. They aren't statistical, and leave out the method's own error."}, "search": ["the learned potential PET-MAD, with D3's dispersion, relaxed 32 placings, and has a work of separation of 4.42 J/m² for this one", "ZnSnF₆ ends, before relaxing and in one cell of its face, in F, F₂ at 1.3 Å, ZnSn at 1.8 Å, F₂ at 2.4 Å (the cut goes through a plane of F₂, and leaves it partly filled, with F)", "Er ends, before relaxing and in one cell of its face, in Er, Er at 2.8 Å", "the potential has no spin, and was given Y in place of Er"], "other_endings": [], "bonding": "shortest distance across 2.10 Å (Er–F, the film's atom first); contacts within 1.17 times their covalent radii and 0.7 Å of both atoms' shortest: Er–F 41.9 per nm² at 2.10–2.44 Å, Er–Sn 0.9 per nm² at 2.91 Å", "structure": {"cell_A": [[5.0, 5.485, 0.0], [-10.0, 10.97, 0.0], [0.0, 0.0, 44.8]], "symbols": "F F F Zn Sn F F F F F F Zn Sn F F F F F F Zn Sn F F F F F F Zn Sn F F F F F F Zn Sn F F F F F F Zn Sn F F F F F F Zn Sn F F F F F F Zn Sn F F F F F F Zn Sn F F F F F F Zn Sn F F F F F F Zn Sn F F F F F F Zn Sn F F F F F F Zn Sn F F F F F F Zn Sn F F F F F F Zn Sn F F F F F F Zn Sn F F F F F F Zn Sn F F F F F F Zn Sn F F F F F F Zn Sn F F F F F F Zn Sn F F F Er Er Er Er Er Er Er Er Er Er Er Er Er Er Er Er Er Er Er Er Er Er Er Er Er Er Er Er Er Er Er Er Er Er Er Er Er Er Er Er Er Er Er Er Er Er Er Er Er Er", "substrate_atoms": 160, "positions_from_the_learned_potential_A": [[-1.79, 10.24, 6.87], [-3.51, 8.38, 8.12], [-4.15, 5.64, 8.18], [0.01, 7.29, 8.82], [-2.52, 10.06, 8.62], [-0.96, 8.94, 9.2], [-1.63, 6.27, 9.21], [-3.17, 9.86, 10.49], [-4.21, 7.1, 10.63], [-0.87, 10.68, 11.86], [-1.59, 7.91, 11.87], [-2.5, 9.62, 12.42], [-0.0, 6.87, 12.42], [-3.39, 5.86, 12.96], [-4.13, 8.57, 12.97], [-0.74, 6.65, 14.24], [-1.76, 9.38, 14.28], [-3.37, 7.46, 15.56], [-4.11, 10.17, 15.56], [-0.0, 6.41, 16.1], [-2.5, 9.15, 16.1], [-0.89, 8.14, 16.64], [-1.63, 10.85, 16.65], [-3.24, 8.93, 17.92], [-4.26, 6.17, 17.96], [-0.87, 9.74, 19.24], [-1.61, 6.97, 19.24], [-2.52, 8.67, 19.75], [-0.0, 5.95, 19.72], [-3.4, 10.44, 20.39], [-4.22, 7.66, 20.38], [-0.62, 5.78, 21.61], [-2.05, 8.43, 21.72], [-2.63, 5.42, 23.23], [-4.35, 7.15, 23.17], [0.33, 10.6, 23.27], [-2.1, 7.55, 23.62], [-1.81, 5.08, 25.93], [-1.31, 10.81, 24.63], [-4.87, 7.51, 25.63], [-6.79, 10.24, 6.87], [-3.51, 13.87, 8.12], [-4.15, 11.13, 8.18], [-4.99, 7.29, 8.82], [-7.52, 10.06, 8.62], [-5.96, 8.94, 9.2], [-1.63, 11.76, 9.21], [-8.17, 9.86, 10.49], [-4.21, 12.59, 10.63], [-5.87, 10.68, 11.86], [-6.59, 7.91, 11.87], [-7.5, 9.62, 12.42], [-5.0, 6.87, 12.42], [-3.39, 11.34, 12.96], [-4.13, 14.05, 12.97], [-5.74, 6.65, 14.24], [-6.76, 9.38, 14.28], [-3.37, 12.95, 15.56], [-9.11, 10.17, 15.56], [-5.0, 6.41, 16.1], [-7.5, 9.15, 16.1], [-5.89, 8.14, 16.64], [-6.63, 10.85, 16.65], [-3.24, 14.41, 17.92], [-4.26, 11.66, 17.96], [-5.87, 9.74, 19.24], [-1.61, 12.45, 19.24], [-7.51, 8.67, 19.72], [-5.01, 5.94, 19.74], [-8.43, 10.38, 20.4], [-4.17, 13.08, 20.48], [-0.72, 11.08, 21.62], [-6.94, 8.41, 21.64], [-4.29, 9.7, 23.75], [-5.1, 13.16, 23.66], [-5.67, 8.57, 22.97], [-3.59, 11.73, 22.85], [-4.07, 4.5, 25.37], [-6.98, 8.33, 24.59], [-3.77, 11.68, 25.37], [3.21, 4.76, 6.87], [1.49, 2.9, 8.12], [-9.15, 11.13, 8.18], [-4.99, 12.77, 8.82], [2.48, 4.57, 8.62], [-5.96, 14.43, 9.2], [-6.63, 11.76, 9.21], [1.83, 4.37, 10.49], [0.79, 1.62, 10.63], [4.13, 5.19, 11.86], [-6.59, 13.39, 11.87], [2.5, 4.13, 12.42], [-5.0, 12.36, 12.42], [-8.39, 11.34, 12.96], [0.87, 3.08, 12.97], [-5.74, 12.13, 14.24], [3.24, 3.89, 14.28], [1.63, 1.98, 15.56], [0.89, 4.69, 15.56], [-5.0, 11.9, 16.1], [2.5, 3.67, 16.1], [-5.89, 13.62, 16.64], [3.37, 5.36, 16.65], [1.76, 3.44, 17.92], [-9.26, 11.66, 17.96], [-5.87, 15.23, 19.24], [-6.61, 12.45, 19.24], [2.51, 3.26, 19.69], [-5.01, 11.42, 19.71], [1.6, 4.93, 20.35], [1.0, 2.08, 20.5], [-5.54, 11.17, 21.68], [-6.72, 14.1, 21.66], [-8.65, 10.02, 23.55], [0.74, 3.27, 23.05], [-5.35, 15.01, 22.79], [-7.98, 12.64, 22.78], [-6.15, 10.95, 25.0], [-7.39, 13.66, 25.21], [0.5, 0.75, 25.36], [-1.79, 4.76, 6.87], [1.49, 8.38, 8.12], [0.85, 5.64, 8.18], [0.01, 1.8, 8.82], [-2.52, 4.57, 8.62], [-0.96, 3.46, 9.2], [3.37, 6.27, 9.21], [-3.17, 4.37, 10.49], [0.79, 7.1, 10.63], [-0.87, 5.19, 11.86], [-1.59, 2.42, 11.87], [-2.5, 4.13, 12.42], [-0.0, 1.39, 12.42], [1.61, 5.86, 12.96], [0.87, 8.57, 12.97], [-0.74, 1.16, 14.24], [-1.76, 3.89, 14.28], [1.63, 7.46, 15.56], [-4.11, 4.69, 15.56], [-0.0, 0.93, 16.1], [-2.5, 3.67, 16.1], [-0.89, 2.65, 16.64], [-1.63, 5.36, 16.65], [1.76, 8.93, 17.92], [0.74, 6.17, 17.96], [-0.87, 4.26, 19.24], [3.39, 6.97, 19.24], [-2.52, 3.26, 19.7], [-0.0, 0.47, 19.72], [-3.41, 4.95, 20.42], [0.93, 7.59, 20.43], [4.41, 5.74, 21.65], [-1.83, 3.07, 21.63], [-0.04, 5.66, 24.2], [0.51, 8.64, 23.11], [-0.93, 4.31, 23.01], [1.98, 7.05, 22.79], [3.51, 4.91, 24.1], [-1.81, 2.91, 24.22], [2.0, 6.6, 25.44], [-4.38, 9.6, 37.93], [-2.77, 8.25, 35.16], [-4.37, 9.58, 32.26], [-2.83, 8.33, 29.37], [-4.47, 9.63, 26.25], [1.12, 2.47, 37.93], [-7.27, 12.09, 35.16], [1.13, 2.45, 32.26], [-7.29, 12.05, 29.28], [1.01, 2.41, 26.78], [-5.38, 12.89, 37.93], [-3.77, 11.54, 35.16], [-5.37, 12.87, 32.26], [-3.83, 11.54, 29.39], [-5.58, 12.82, 26.26], [-1.88, 12.34, 37.93], [-0.27, 10.99, 35.16], [-1.87, 12.32, 32.26], [-0.33, 11.02, 29.39], [-1.89, 12.34, 26.44], [0.12, 5.76, 37.93], [1.73, 4.41, 35.16], [0.13, 5.74, 32.26], [1.72, 4.43, 29.36], [0.14, 5.89, 26.46], [3.62, 5.21, 37.93], [-4.77, 14.83, 35.16], [3.63, 5.19, 32.26], [-4.76, 14.81, 29.06], [3.58, 5.14, 26.3], [-7.88, 10.15, 37.93], [-6.27, 8.8, 35.16], [-7.87, 10.13, 32.26], [-6.31, 8.83, 29.27], [-8.03, 10.04, 25.76], [-0.88, 9.05, 37.93], [0.73, 7.7, 35.16], [-0.87, 9.03, 32.26], [0.64, 7.77, 29.32], [-0.9, 9.21, 26.47], [-2.38, 3.02, 37.93], [-0.77, 1.67, 35.16], [-2.37, 3.0, 32.26], [-0.87, 1.65, 29.41], [-2.48, 3.03, 26.46], [-3.38, 6.31, 37.93], [-1.77, 4.96, 35.16], [-3.37, 6.29, 32.26], [-1.77, 4.95, 29.54], [-3.41, 6.36, 26.79]], "relaxed_positions_A": [[-1.79, 10.24, 6.87], [-3.51, 8.38, 8.12], [-4.15, 5.64, 8.18], [0.01, 7.29, 8.82], [-2.52, 10.06, 8.62], [-0.96, 8.94, 9.2], [-1.63, 6.27, 9.21], [-3.17, 9.86, 10.49], [-4.21, 7.1, 10.63], [-0.87, 10.68, 11.86], [-1.59, 7.91, 11.87], [-2.5, 9.62, 12.42], [0.0, 6.87, 12.42], [-3.39, 5.86, 12.96], [-4.13, 8.57, 12.97], [-0.74, 6.65, 14.24], [-1.76, 9.38, 14.28], [-3.37, 7.46, 15.56], [-4.11, 10.17, 15.56], [0.0, 6.41, 16.1], [-2.5, 9.15, 16.1], [-0.89, 8.14, 16.64], [-1.63, 10.85, 16.65], [-3.24, 8.93, 17.92], [-4.26, 6.17, 17.96], [-0.87, 9.74, 19.24], [-1.61, 6.97, 19.24], [-2.52, 8.68, 19.81], [0.01, 5.97, 19.76], [-3.41, 10.4, 20.38], [-4.2, 7.64, 20.36], [-0.48, 5.7, 21.63], [-1.85, 8.06, 21.55], [-0.75, 4.57, 25.12], [-5.35, 6.25, 24.43], [1.09, 9.65, 23.0], [0.95, 7.28, 24.4], [-0.73, 4.32, 27.48], [-1.38, 9.74, 26.32], [-3.64, 7.16, 26.18], [-6.79, 10.24, 6.87], [-3.51, 13.87, 8.12], [-4.15, 11.13, 8.18], [-4.99, 7.29, 8.82], [-7.52, 10.06, 8.62], [-5.96, 8.94, 9.2], [-1.63, 11.76, 9.21], [-8.17, 9.86, 10.49], [-4.21, 12.59, 10.63], [-5.87, 10.68, 11.86], [-6.59, 7.91, 11.87], [-7.5, 9.62, 12.42], [-5.0, 6.87, 12.42], [-3.39, 11.34, 12.96], [-4.13, 14.05, 12.97], [-5.74, 6.65, 14.24], [-6.76, 9.38, 14.28], [-3.37, 12.95, 15.56], [-9.11, 10.17, 15.56], [-5.0, 6.41, 16.1], [-7.5, 9.15, 16.1], [-5.89, 8.14, 16.64], [-6.63, 10.85, 16.65], [-3.24, 14.41, 17.92], [-4.26, 11.66, 17.96], [-5.87, 9.74, 19.24], [-1.61, 12.45, 19.24], [-7.43, 8.67, 19.96], [-5.0, 5.93, 19.73], [-8.41, 9.89, 21.32], [-4.11, 13.1, 20.35], [-0.6, 11.26, 21.6], [-6.83, 8.13, 21.85], [-4.37, 8.75, 23.56], [-4.91, 13.04, 23.83], [-5.43, 7.37, 22.85], [-1.25, 8.79, 23.39], [-3.07, 4.24, 26.27], [-5.66, 8.39, 25.84], [-2.84, 11.46, 25.47], [3.21, 4.76, 6.87], [1.49, 2.9, 8.12], [-9.15, 11.13, 8.18], [-4.99, 12.77, 8.82], [2.48, 4.57, 8.62], [-5.96, 14.43, 9.2], [-6.63, 11.76, 9.21], [1.83, 4.37, 10.49], [0.79, 1.62, 10.63], [4.13, 5.19, 11.86], [-6.59, 13.39, 11.87], [2.5, 4.13, 12.42], [-5.0, 12.36, 12.42], [-8.39, 11.34, 12.96], [0.87, 3.08, 12.97], [-5.74, 12.13, 14.24], [3.24, 3.89, 14.28], [1.63, 1.98, 15.56], [0.89, 4.69, 15.56], [-5.0, 11.9, 16.1], [2.5, 3.67, 16.1], [-5.89, 13.62, 16.64], [3.37, 5.36, 16.65], [1.76, 3.44, 17.92], [-9.26, 11.66, 17.96], [-5.87, 15.23, 19.24], [-6.61, 12.45, 19.24], [2.6, 3.27, 19.72], [-5.0, 11.43, 19.79], [1.65, 4.99, 20.27], [1.35, 2.49, 21.04], [-5.83, 11.32, 21.55], [-6.35, 14.16, 21.8], [-8.2, 8.83, 25.17], [1.27, 3.91, 23.25], [-4.53, 14.53, 22.66], [-7.77, 13.03, 22.88], [-5.23, 10.71, 25.39], [-6.11, 11.74, 27.35], [1.42, 0.34, 26.22], [-1.79, 4.76, 6.87], [1.49, 8.38, 8.12], [0.85, 5.64, 8.18], [0.01, 1.8, 8.82], [-2.52, 4.57, 8.62], [-0.96, 3.46, 9.2], [3.37, 6.27, 9.21], [-3.17, 4.37, 10.49], [0.79, 7.1, 10.63], [-0.87, 5.19, 11.86], [-1.59, 2.42, 11.87], [-2.5, 4.13, 12.42], [0.0, 1.39, 12.42], [1.61, 5.86, 12.96], [0.87, 8.57, 12.97], [-0.74, 1.16, 14.24], [-1.76, 3.89, 14.28], [1.63, 7.46, 15.56], [-4.11, 4.69, 15.56], [0.0, 0.93, 16.1], [-2.5, 3.67, 16.1], [-0.89, 2.65, 16.64], [-1.63, 5.36, 16.65], [1.76, 8.93, 17.92], [0.74, 6.17, 17.96], [-0.87, 4.26, 19.24], [3.39, 6.97, 19.24], [-2.44, 3.17, 19.79], [0.08, 0.49, 19.88], [-3.41, 4.89, 20.36], [0.93, 7.62, 20.39], [4.64, 4.9, 23.68], [-1.68, 3.16, 21.75], [0.92, 3.02, 26.05], [2.51, 10.8, 23.22], [-0.71, 4.4, 23.08], [3.15, 6.34, 22.66], [3.71, 3.12, 26.15], [-0.62, 2.13, 24.04], [3.28, 5.83, 26.02], [-2.93, 8.77, 38.41], [-1.32, 7.42, 35.64], [-2.92, 8.75, 32.74], [-1.22, 7.38, 30.18], [-3.52, 9.24, 25.41], [2.57, 1.64, 38.41], [-5.82, 11.26, 35.64], [2.58, 1.62, 32.74], [-5.82, 11.31, 29.73], [2.12, 2.06, 27.52], [-3.93, 12.06, 38.41], [-2.32, 10.71, 35.64], [-3.92, 12.04, 32.74], [-2.18, 10.63, 29.87], [-4.54, 12.76, 25.91], [-0.43, 11.51, 38.41], [1.18, 10.16, 35.64], [-0.42, 11.49, 32.74], [1.22, 10.17, 30.14], [-0.87, 11.87, 26.5], [1.57, 4.93, 38.41], [3.18, 3.58, 35.64], [1.58, 4.91, 32.74], [3.17, 3.62, 30.23], [1.13, 5.21, 26.44], [5.07, 4.38, 38.41], [-3.32, 14.0, 35.64], [5.08, 4.36, 32.74], [-3.3, 14.03, 29.65], [4.64, 4.85, 27.43], [-6.43, 9.31, 38.41], [-4.82, 7.97, 35.64], [-6.42, 9.29, 32.74], [-4.72, 7.91, 29.79], [-7.01, 9.8, 26.65], [0.57, 8.22, 38.41], [2.18, 6.87, 35.64], [0.58, 8.2, 32.74], [2.2, 6.82, 29.67], [0.22, 8.6, 27.28], [-0.93, 2.18, 38.41], [0.68, 0.84, 35.64], [-0.92, 2.16, 32.74], [0.71, 0.84, 30.24], [-1.45, 2.65, 26.0], [-1.93, 5.48, 38.41], [-0.32, 4.13, 35.64], [-1.92, 5.46, 32.74], [-0.3, 4.02, 29.67], [-2.3, 5.95, 27.39]], "largest_force_eV_per_A": 0.898}, "notes_on_the_results": {"warnings": ["ZnSnF₆'s bare levels, and so the dipole, are those of its partly filled plane, and may be far from a real surface's. So may the line-up, where the crystals hardly bond.", "The Fermi level has reached r²SCAN's own conduction band, whose carriers hold it back, so the barriers are less sure. The edges are read just behind the relaxed atoms.", "The joined cell has rearranged, moving an atom of Sn in ZnSnF₆ by 5.1 Å and an atom of Er in Er by 2.0 Å, and another search could end elsewhere.", "The crystals have begun to react or mix, and the values include that. These atoms have lost at least half of their shortest bonds to their own crystal, and are bonded to the other: 11 F of ZnSnF₆ (from Sn to Er), 3 Sn of ZnSnF₆ (from F to Er) and 6 F of ZnSnF₆ (from Zn to Er).", "Relaxation hadn't settled in the joined cell (0.90 eV/Å).", "The 4f electrons of Er are held in the core, as for a trivalent atom. The earlier builds, which ran the first relaxations and any first HSE06 run, had pslibrary's PAW files with an added f projector that was set by agreement with VASP."]}, "run_times": ["structure search with the learned potential PET-MAD and D3 (210 atoms): 893 s on 16 vCPUs (AMD EPYC).", "r²SCAN+rVV10 potentials and edges of a bulk crystal in our DFT code (8 atoms): 4 s on 16 vCPUs (AMD EPYC).", "HSE06 band edges of a bulk crystal in our DFT code (8 atoms): 13 s on 16 vCPUs (AMD EPYC).", "r²SCAN+rVV10 relaxation of a slab in our DFT code, 5 runs (50 to 210 atoms): 75 to 3,619 s each on 16 vCPUs (AMD EPYC, Intel Xeon).", "r²SCAN+rVV10 single point of a slab in our DFT code, 3 runs (50 to 210 atoms): 99 to 293 s each on 16 vCPUs (AMD EPYC, Intel Xeon).", "r²SCAN+rVV10 single point of a slab in our DFT code (210 atoms): 124 s on 32 vCPUs (AMD EPYC).", "r²SCAN+rVV10 single point of a slab in our DFT code (160 atoms): 88 s on 16 vCPUs (AMD EPYC).", "r²SCAN+rVV10 single point of a slab in our DFT code (50 atoms): 84 s on 8 vCPUs (AMD EPYC).", "potentials and band edges of a bulk crystal in our DFT code, in r²SCAN+rVV10 (8 atoms): 5 s on 16 vCPUs (AMD EPYC).", "HSE06 band edges of ZnSnF₆, at listed points and over the zone, in our DFT code (8 atoms): 13 s on 16 vCPUs (AMD EPYC)."]}